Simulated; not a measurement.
{"formula": "Ca2Zn2Al", "space_group": "Immm", "property": "plasma frequency and Fermi velocity", "method": {"name": "r²SCAN", "program": "The DFT code and BoltzTraP2 26.3.1", "known_error": "In our tests on 28 metals, its plasma frequencies missed the measured ones by 13% in the median and were mostly too high, most of all in the magnets Fe and FeSn, at 1.7 and 2.6 times the measured."}, "notes": ["BoltzTraP2 interpolated the bands from 308 irreducible k-points. The sums over the Fermi surface are at 300 K, without spin–orbit coupling. The plasma frequency is Drude's, unscreened. All electrons are taken to have one mean free path λ, which isn't calculated. Correlations that make electrons heavier are left out."], "caution": "The crystal's structure or ground state is in some doubt; see the notes after the results.", "values": {"plasma_frequency_eV": 4.55, "rms_fermi_velocity_1e5_m_per_s": 6.7, "resistivity_times_mean_free_path_1e-16_ohm_m2": 16.8, "lowest_plasma_frequency_eV": 3.72, "highest_plasma_frequency_eV": 5.07, "resistivity_times_mean_free_path_along_best_axis_1e-16_ohm_m2": 14.1, "resistivity_times_mean_free_path_along_worst_axis_1e-16_ohm_m2": 20.7}, "structure": {"cell": {"a": 4.425, "b": 5.457, "c": 9.452}, "sites": [["Ca", "4i", 0, 0, 0.3034], ["Zn", "4g", 0, 0.2609, 0], ["Al", "2b", 0, 0.5, 0.5]], "relaxed_in": "r²SCAN", "starting_structure": "a guess, made by putting other elements into another crystal's structure, and relaxing or resizing it with learned potentials"}, "ground_state": {"method": "r²SCAN", "program": "dft", "energy_above_hull_meV_per_atom": 0, "magnetic_order": "none"}, "notes_on_the_results": {"notes": ["The plasma frequency is 5.07 eV along a, 4.76 along b and 3.72 along c, with a root mean square of 4.55. On their own k-mesh, these sums have 0.40 states per eV and atom at the Fermi level.", "The resistivity times λ is 14.1 × 10⁻¹⁶ Ω m² along a, 17.1 along b and 20.7 along c, with a harmonic mean of 16.8.", "The remaining notes are on the crystal's structure and ground state.", "Learned potentials relaxed some other structures of this formula and put them higher, and DFT didn't calculate them, so one may still be lower."]}, "run_times": {"this_property": ["r²SCAN single point with band energies, 3 runs (5 atoms, 432 k-points): from 13 s (bands at 132 k-points) to 24 s (bands at 308 k-points) on 4 vCPUs (AMD EPYC), summing to 56 s.", "BoltzTraP2, band interpolation and Boltzmann transport, 2 runs (5 atoms, 4 bands): 7 s (132 irreducible k-points) and 8 s (308 irreducible k-points) on 4 vCPUs (AMD EPYC).", "Together these used 4.7 vCPU-minutes."]}}